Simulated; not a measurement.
{"formula": "EuUBr6", "space_group": "C2/c", "property": "Bader charges", "method": {"name": "r²SCAN+rVV10, with Bader's analysis of the density", "program": "our DFT code", "known_error": "In our tests on over 100 crystals, our DFT code's and VASP's mean charges of an element differed by 0.01 e in the median, and by about 0.3 e at most, in perchlorates, where our DFT code's match a calculation with all the electrons."}, "notes": ["A Bader charge is not an oxidation state: in a salt it's usually smaller, and in an alloy it also counts how the atoms share the space.", "Our own script averages the atoms' charges, and gives any maximum of the density on a bond between two like atoms of a non-metal or metalloid to those atoms.", "Electrons between the atoms, as in an electride, count as an atom's unless the density has a maximum there.", "The values leave out spin–orbit coupling.", "The remaining notes are on the crystal's structure and ground state.", "r²SCAN can make the volume of a compound of divalent Eu 5% too small.", "A partly filled 5f shell has several states in r²SCAN, and a calculation can end in one that is up to 0.1 eV per atom above the lowest, with another gap and another ranking of the magnetic orders.", "The ground state's moments on uranium are the spins alone, without the orbital moments that spin–orbit coupling brings. The real moments on uranium, and their order, may be quite different, or they may vanish.", "r²SCAN+rVV10 can give a metal moments that are too large, or that the real one lacks, and can choose the wrong order."], "caution": "The crystal's structure or ground state is in some doubt; see the notes after the results.", "structure": {"cell": {"a": 7.411, "b": 12.719, "c": 12.805, "beta": 101.21}, "sites": [["Eu", "4e", 0, 0.0828, 0.25], ["U", "4e", 0, 0.4167, 0.25], ["Br", "8f", 0.1054, 0.2576, 0.1212], ["Br", "8f", 0.1206, 0.4252, 0.626], ["Br", "8f", 0.1424, 0.0805, 0.6229]], "relaxed_in": "r²SCAN+rVV10", "starting_structure": "a guess, made by putting other elements into another crystal's structure, and relaxing or resizing it with learned potentials"}, "values": {"mean_charges_e": {"Eu": 1.68, "U": 2.18, "Br": -0.64}, "mean_basin_volumes_Å3": {"Eu": 20.0, "U": 20.5, "Br": 41.3}}, "ground_state": {"method": "r²SCAN+rVV10", "program": "our DFT code", "energy_above_hull_meV_per_atom": 11, "magnetic_order": "ferrimagnetic", "kind_of_order_is_decided_in_this_method": false}, "notes_on_the_results": {"notes": ["The basins leave out 3% of the cell, where the density is under 0.001 electrons per bohr³.", "The remaining notes are on the crystal's structure and ground state.", "The magnetic order is undecided, since the runs disagree on how the lowest states rank.", "In its magnetic order, a distortion strains the crystal by up to 0.2% and shifts atoms by up to 0.04 Å, which is averaged out in the structure that is given.", "r²SCAN puts europium's filled 4f states too high, which often closes a gap, and then makes its magnetic order unreliable. In that functional the crystal's electrons nearly fill whole bands, so the real one may well be a semiconductor. r²SCAN puts the filled 5f levels of uranium too high and the empty ones too low, which can close a gap, and then makes its magnetic order unreliable. Such salts are usually insulators, so the real crystal may well have a gap.", "Spin–orbit coupling takes the ground state's density of states at the Fermi level from 0.91 to 1.17 per eV per atom. So large a change may come from a sharp peak, and is then unreliable."]}, "run_times": {"this_property": ["Our DFT code, r²SCAN+rVV10 single point with Bader charges, with its SCF unconverged (32 atoms, 84 k-points, spin-polarised): 26 min on 16 vCPUs (Intel Xeon).", "Our DFT code, r²SCAN+rVV10 single point with Bader charges (32 atoms, 84 k-points, spin-polarised): 58 min on 32 vCPUs (Intel Xeon).", "Together these used 38 vCPU-hours."]}}